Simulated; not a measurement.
{"series": "N₂ molecules in amorphous In–Ga oxide (In:Ga = 1:1)", "what_changes": "the site", "about": "These values are gathered from the members' own records, and the series may have further members that aren't given here. A pair of members is compared in the methods that have both. The methods disagree on it if two put it in opposite orders, each by more than any stated margin, and it's otherwise too close to tell if one is within that margin. Signs are counted likewise. A percentage is null where the mean size is within the margin. Agreement between methods doesn't show that they're right.", "quantities": [{"quantity": "the barrier of the lowest hop found at charge 0 (N₂ moves to another place), in eV", "methods_and_checks": ["Plane-wave PAW DFT in our DFT code, in periodic amorphous cells of about 72 metal atoms that a learned potential quenched and r²SCAN relaxed. r²SCAN found the structures, and the hybrids are single points there. DD-PBE0 has 1/ε∞ of exact exchange, and HISS is a double range-separated hybrid. Each site is an O that was chosen beside its cell's widest void. \"HSE06, relaxed\" is no single point, but has each structure converged again in HSE06. At each charge DFT relaxed starting structures about the site. Where a first round of those gave a form of the wanted sort, with an even number of electrons, a learned potential proposed more. The lowest form of that sort was taken, which needn't be the lowest in the cell. Where hops were searched, it then settled, step by step, into any lower minimum that it reaches with its charge kept, either over less than 0.2 eV or, if that minimum is no hop away, by a way no higher than its lowest hop. The film wasn't annealed about it. Only whole, neutral N₂ was searched. The first starts lay within about 3.5 Å of the chosen O, and were followed wherever they relaxed to. No dispersion correction was added, which would lower a molecule's energy in the film. Its turning and rattling are treated as harmonic vibrations, which is crude in a wide void. A hop moves the defect by over 1.5 Å, or changes which anions are bonded to each other. It keeps its charge all the way, and in r²SCAN has a barrier back of at least 0.15 eV. Ways on which the charge leaves for a band weren't aimed at, and don't count. A hop may only cross the void that it's in, and leaving that can take several times as much, so the lowest doesn't show how mobile it is. It starts beside its cell's widest void, so the barriers to leaving that are probably higher than those between narrower places. A hop's barrier is r²SCAN's highest saddle over the start, with no zero-point energy or correction for images. Where it has several, those within 0.1 eV of that one were tested too, and some lower ones, as where its prefactor is large. Its rate adds the waiting time over any of them that lengthens the wait by a quarter or more in some method. An untested one may still be the slowest. A rate is along that one way, and counts no time in any minimum but the start. A hop's end may fall further. A single hop may be undone, so these aren't the activation energies of diffusion. A hop is a site's lowest of its sort in r²SCAN, even where the defect would sooner ionise. A site has no value where none of that sort was converged, and may have none where its search suggests a lower one, so those that have one needn't be typical. Nor has it one in a method in which the hop is shallow, with a filled level at its start or a counted saddle over the conduction edge or within 0.3 eV of it. Of a site's hops that end with the same sort of bonds among anions, only the lowest counts, and none does where a lower way was left unjoined. At 14 sites of seven such defects in two compositions, r²SCAN's search was repeated with about twice the starts and paths. Two, of F and Cl in an O's place, found lower starts and hadn't ended. Of the others' 14 lowest barriers, eight stayed within 0.05 eV, and six fell, by 3 to 23%, so a lower hop is often missed. Converged again in cells four times as large, in r²SCAN at the lower cutoff, 13 barriers moved by 0.06 eV (root mean square; 4% of their mean), and one of them by about 20%. Another, which moves 26 atoms, didn't converge there. At the same structures, 94 r²SCAN barriers, none of them O₂'s, differed in VASP by 0.05 eV (root mean square; 4% of their mean), and the oxide ion's by 9%. Against the RPA at the same structures, 131 barriers of F, Cl, N₂ and the oxide ion differed by 8% in r²SCAN, 4% in HSE06, 5% in DD-PBE0 and 14% in HISS (root mean squares, over their mean of 1.3 eV). These defects' prefactors weren't tested, and nor was the harmonic approximation. We know of no measured barrier or rate that is surely this defect's, so these values are unchecked."], "members": [{"member": "cell 1, site 130", "r²SCAN": 2.26, "HSE06": 2.12, "DD-PBE0": 2.09, "HISS": 2.01, "HSE06, relaxed": 2.14}, {"member": "cell 2, site 78", "note": "It starts from a lower form than the first search's, into which it settled.", "r²SCAN": 3.2, "HSE06": 3.41, "DD-PBE0": 3.46, "HISS": 3.75, "HSE06, relaxed": 3.42}, {"member": "cell 3, site 175", "r²SCAN": 2.6, "HSE06": 2.64, "DD-PBE0": 2.64, "HISS": 2.77, "HSE06, relaxed": 2.6}, {"member": "cell 4, site 160", "r²SCAN": 2.14, "HSE06": 2.13, "DD-PBE0": 2.11, "HISS": 2.13, "HSE06, relaxed": 2.12}, {"member": "cell 5, site 128", "r²SCAN": 1.06, "HSE06": 0.9, "DD-PBE0": 0.86, "HISS": 0.7, "HSE06, relaxed": 0.92}, {"member": "cell 6, site 174", "r²SCAN": 2.68, "HSE06": 2.79, "DD-PBE0": 2.8, "HISS": 2.91, "HSE06, relaxed": 2.79}, {"member": "cell 7, site 88", "r²SCAN": 0.29, "HSE06": 0.24, "DD-PBE0": 0.23, "HISS": 0.21, "HSE06, relaxed": 0.24}, {"member": "cell 8, site 135", "r²SCAN": 2.27, "HSE06": 2.36, "DD-PBE0": 2.41, "HISS": 2.69, "HSE06, relaxed": 2.35}], "agreement": {"margin": 0.05, "all methods": {"on_each_member's_sign": {"agree": 8, "disagree": 0}, "on_each_pair's_order": {"agree": 26, "disagree": 1, "too_close_to_tell": 1}}, "HSE06 against r²SCAN": {"on_each_member's_sign": {"agree": 8, "disagree": 0}, "on_each_pair's_order": {"agree": 26, "disagree": 0, "too_close_to_tell": 2}, "mean_difference": 0.0112, "mean_absolute_difference_as_percent_of_the_mean_size": 4.9, "mean_absolute_difference_in_changes_between_members_as_percent_of_their_mean_size": 14.4}, "DD-PBE0 against r²SCAN": {"on_each_member's_sign": {"agree": 8, "disagree": 0}, "on_each_pair's_order": {"agree": 26, "disagree": 0, "too_close_to_tell": 2}, "mean_difference": 0.0125, "mean_absolute_difference_as_percent_of_the_mean_size": 6.2, "mean_absolute_difference_in_changes_between_members_as_percent_of_their_mean_size": 18.0}, "HISS against r²SCAN": {"on_each_member's_sign": {"agree": 8, "disagree": 0}, "on_each_pair's_order": {"agree": 26, "disagree": 1, "too_close_to_tell": 1}, "mean_difference": 0.0837, "mean_absolute_difference_as_percent_of_the_mean_size": 12.5, "mean_absolute_difference_in_changes_between_members_as_percent_of_their_mean_size": 36.3}, "HSE06, relaxed against r²SCAN": {"on_each_member's_sign": {"agree": 8, "disagree": 0}, "on_each_pair's_order": {"agree": 26, "disagree": 0, "too_close_to_tell": 2}, "mean_difference": 0.01, "mean_absolute_difference_as_percent_of_the_mean_size": 4.5, "mean_absolute_difference_in_changes_between_members_as_percent_of_their_mean_size": 13.7}}}, {"quantity": "the formation energy at charge 0, in eV", "methods_and_checks": ["Plane-wave PAW DFT in our DFT code, in periodic amorphous cells of about 72 metal atoms that a learned potential quenched and r²SCAN relaxed. r²SCAN found the structures, and the hybrids are single points there. DD-PBE0 has 1/ε∞ of exact exchange, and HISS is a double range-separated hybrid. Each site is an O that was chosen beside its cell's widest void. \"HSE06, relaxed\" is no single point, but has each structure converged again in HSE06. At each charge DFT relaxed starting structures about the site. Where a first round of those gave a form of the wanted sort, with an even number of electrons, a learned potential proposed more. The lowest form of that sort was taken, which needn't be the lowest in the cell. Where hops were searched, it then settled, step by step, into any lower minimum that it reaches with its charge kept, either over less than 0.2 eV or, if that minimum is no hop away, by a way no higher than its lowest hop. The film wasn't annealed about it. Only whole, neutral N₂ was searched. The first starts lay within about 3.5 Å of the chosen O, and were followed wherever they relaxed to. No dispersion correction was added, which would lower a molecule's energy in the film. Its turning and rattling are treated as harmonic vibrations, which is crude in a wide void. A formation energy counts from the free molecule at rest. A site that has no such form, as one that traps nothing, has no value. At 30 sites of ten such defects in three compositions, r²SCAN's search was repeated with up to twice the starts and other random shakes. Of their 55 forms, 51 kept their energy within 0.05 eV. The other four differed by 0.3 to 0.5 eV (20 to 35% of r²SCAN's mean gap), two each way, so a search can miss a lower form. In cells four times as large, relaxed again in r²SCAN at the lower cutoff and with no new search, 55 formation energies moved by 0.13 eV, and 39 levels by 0.12 (root mean squares; both about 9% of that gap). Those of charged added O, of two holes and of two trapped electrons moved by up to 0.5. At the same structures, 16 r²SCAN levels differed in VASP by 0.04 eV, and 47 formation energies by 0.08 (root mean squares; 3 and 6% of that gap). No energy or level of this defect in an amorphous film was compared with a measurement, so those and their trends with composition are unchecked."], "members": [{"member": "cell 1, site 130", "r²SCAN": 1.04, "HSE06": 1.43, "DD-PBE0": 1.4, "HISS": 1.29, "HSE06, relaxed": 1.44}, {"member": "cell 2, site 78", "note": "A form of it settled lower while its hops were searched.", "r²SCAN": 1.0, "HSE06": 1.32, "DD-PBE0": 1.27, "HISS": 1.1, "HSE06, relaxed": 1.31}, {"member": "cell 3, site 175", "r²SCAN": 0.86, "HSE06": 1.19, "DD-PBE0": 1.15, "HISS": 1.01, "HSE06, relaxed": 1.19}, {"member": "cell 4, site 160", "r²SCAN": 0.63, "HSE06": 1.0, "DD-PBE0": 0.97, "HISS": 0.86, "HSE06, relaxed": 0.99}, {"member": "cell 5, site 128", "r²SCAN": 1.85, "HSE06": 2.31, "DD-PBE0": 2.29, "HISS": 2.28, "HSE06, relaxed": 2.3}, {"member": "cell 6, site 174", "r²SCAN": 0.49, "HSE06": 0.86, "DD-PBE0": 0.83, "HISS": 0.73, "HSE06, relaxed": 0.85}, {"member": "cell 7, site 88", "r²SCAN": 1.15, "HSE06": 1.58, "DD-PBE0": 1.55, "HISS": 1.51, "HSE06, relaxed": 1.56}, {"member": "cell 8, site 135", "r²SCAN": 1.78, "HSE06": 2.14, "DD-PBE0": 2.09, "HISS": 1.93, "HSE06, relaxed": 2.14}], "agreement": {"margin": 0.05, "all methods": {"on_each_member's_sign": {"agree": 8, "disagree": 0}, "on_each_pair's_order": {"agree": 27, "disagree": 0, "too_close_to_tell": 1}}, "HSE06 against r²SCAN": {"on_each_member's_sign": {"agree": 8, "disagree": 0}, "on_each_pair's_order": {"agree": 27, "disagree": 0, "too_close_to_tell": 1}, "mean_difference": 0.379, "mean_absolute_difference_as_percent_of_the_mean_size": 34.4, "mean_absolute_difference_in_changes_between_members_as_percent_of_their_mean_size": 9.7}, "DD-PBE0 against r²SCAN": {"on_each_member's_sign": {"agree": 8, "disagree": 0}, "on_each_pair's_order": {"agree": 27, "disagree": 0, "too_close_to_tell": 1}, "mean_difference": 0.344, "mean_absolute_difference_as_percent_of_the_mean_size": 31.2, "mean_absolute_difference_in_changes_between_members_as_percent_of_their_mean_size": 11.7}, "HISS against r²SCAN": {"on_each_member's_sign": {"agree": 8, "disagree": 0}, "on_each_pair's_order": {"agree": 27, "disagree": 0, "too_close_to_tell": 1}, "mean_difference": 0.239, "mean_absolute_difference_as_percent_of_the_mean_size": 21.7, "mean_absolute_difference_in_changes_between_members_as_percent_of_their_mean_size": 22.7}, "HSE06, relaxed against r²SCAN": {"on_each_member's_sign": {"agree": 8, "disagree": 0}, "on_each_pair's_order": {"agree": 27, "disagree": 0, "too_close_to_tell": 1}, "mean_difference": 0.372, "mean_absolute_difference_as_percent_of_the_mean_size": 33.9, "mean_absolute_difference_in_changes_between_members_as_percent_of_their_mean_size": 9.3}}}]}